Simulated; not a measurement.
{"series": "The size of Pb on a site of Zn in crystals with a gap, at the charge +1", "what_changes": "the host", "about": "These values are gathered from the members' own records, and the series may have further members that aren't given here. A pair of members is compared in the methods that have both. The methods disagree on it if two put it in opposite orders, each by more than any stated margin, and it's otherwise too close to tell if one is within that margin. Signs are counted likewise. A percentage is null where the mean size is within the margin. Agreement between methods doesn't show that they're right.", "quantities": [{"quantity": "the relaxation volume with the Fermi level tied to the conduction band's edge, in Å³", "methods_and_checks": ["Plane-wave PAW DFT, from supercells' stresses, with each method on its own lattice. Against measurements, and as a share of their mean size, HSE06 missed the volumes of 12 dopants in Si, Ge, GaAs and diamond by 20% on average, the pressure shifts of 16 levels in Si, Ge, GaAs and InP by 19%, and the traceless dipoles of 6 defects in Si and diamond by 26%, with every clear sign right. Most of those levels' shifts are largely the band's own. No other host was checked, and so no oxide or nitride."], "members": [{"member": "wurtzite ZnO", "HSE06": 16.5, "DD-r²SCAN": 16.0, "r²SCAN": 16.1}, {"member": "zinc-blende ZnS", "HSE06": 32.2, "DD-r²SCAN": 31.8, "r²SCAN": 32.2}, {"member": "zinc-blende ZnSe", "HSE06": 36.1, "DD-r²SCAN": 35.6, "r²SCAN": 35.8}], "agreement": {"margin": 0.7, "all methods": {"on_each_member's_sign": {"agree": 3, "disagree": 0}, "on_each_pair's_order": {"agree": 3, "disagree": 0}}, "DD-r²SCAN against HSE06": {"on_each_member's_sign": {"agree": 3, "disagree": 0}, "on_each_pair's_order": {"agree": 3, "disagree": 0}, "mean_difference": -0.467, "mean_absolute_difference_as_percent_of_the_mean_size": 1.7, "mean_absolute_difference_in_changes_between_members_as_percent_of_their_mean_size": 0.5}, "r²SCAN against HSE06": {"on_each_member's_sign": {"agree": 3, "disagree": 0}, "on_each_pair's_order": {"agree": 3, "disagree": 0}, "mean_difference": -0.233, "mean_absolute_difference_as_percent_of_the_mean_size": 0.8, "mean_absolute_difference_in_changes_between_members_as_percent_of_their_mean_size": 2.0}}}]}